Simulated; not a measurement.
{"formula": "PtIn7GeO8", "space_group": "F-43m", "property": "Bader charges", "method": {"name": "r²SCAN, with Bader's analysis of the density", "program": "our DFT code", "known_error": "In our tests on over 100 crystals, our DFT code's and VASP's mean charges of an element differed by 0.01 e in the median, and by about 0.3 e at most, in perchlorates, where our DFT code's match a calculation with all the electrons."}, "notes": ["A Bader charge is not an oxidation state: in a salt it's usually smaller, and in an alloy it also counts how the atoms share the space.", "Our own script averages the atoms' charges, and gives any maximum of the density on a bond between two like atoms of a non-metal or metalloid to those atoms.", "Electrons between the atoms, as in an electride, count as an atom's unless the density has a maximum there.", "The values leave out spin–orbit coupling."], "structure": {"cell": {"a": 10.215}, "sites": [["Pt", "4a", 0, 0, 0], ["In", "4c", 0.25, 0.25, 0.25], ["In", "24f", 0.2543, 0, 0], ["Ge", "4d", 0.75, 0.75, 0.75], ["O", "16e", 0.3772, 0.3772, 0.3772], ["O", "16e", 0.65, 0.65, 0.65]], "relaxed_in": "r²SCAN", "starting_structure": "a guess, made by putting other elements into another crystal's structure, and relaxing or resizing it with learned potentials"}, "values": {"mean_charges_e": {"Pt": -1.42, "In": 1.36, "Ge": 2.41, "O": -1.31}, "mean_basin_volumes_Å3": {"Pt": 26.6, "In": 17.3, "Ge": 7.9, "O": 13.9}}, "ground_state": {"method": "r²SCAN", "program": "our DFT code", "energy_above_hull_meV_per_atom": 27, "magnetic_order": "none"}, "notes_on_the_results": {"notes": ["The remaining notes are on the crystal's structure and ground state.", "The ground state's Fermi level lies about 1.4 eV above a gap of about 0.7 eV, with 1 electron between them for every 17 atoms."]}, "run_times": {"this_property": ["Our DFT code, r²SCAN single point with Bader charges (17 atoms, 7×7×7 k-mesh): 39 s on 4 vCPUs (AMD EPYC)."]}}